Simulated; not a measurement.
{"title": "V dissolved in ordered Ta₄N₃", "series": ["Guests in ordered Ta₄N₃, between the sites", "Guests in ordered Ta₄N₃, on the Ta site", "V in conducting nitrides, between the sites", "V in conducting nitrides, on a metal's site"], "method": "Plane-wave PAW DFT in our DFT code, in a neutral periodic cell of the ideal crystal, of fixed size, at 0 K, with no zero-point energy or spin–orbit coupling. The learned potential PET-MAD-S 1.6 proposed starting structures, and gives none of the values. r²SCAN relaxed them with quicker settings: a 2×2×2 k-mesh, a smearing of 0.2 eV, coarser grids, larger cores for a host's late metals, and plane waves that fade out around 390 eV. r²SCAN's energies are single points at those structures, on a 6×6×6 mesh (interpolated from a coarser one) with that cutoff at 510 eV and a search for lower electronic and magnetic states, and are extrapolated from a smearing of 0.1 eV to none. PBEsol, RPBE and optB86b-vdW gave single points on the coarse mesh, with spin only where r²SCAN has moments and with those structures stretched to each one's own lattice, and take r²SCAN's correction for the mesh. Tantalum has 13 valence electrons.", "definitions": "A solution energy is that of putting one guest atom in the crystal, and is positive where that costs energy. The guest comes from body-centred cubic V. A removed host atom joins its own pure element (body-centred cubic Ta; N₂ gas), so energies for different sites aren't for one equilibrium. A relaxation volume is by how much the defect would swell the crystal at a fixed shape (which the bulk modulus also assumes), from the cell's pressure. The strain energy is roughly what that swelling would take off the solution energy, and hasn't been taken off.", "known_errors": "These solution energies haven't been checked against measurements. In tests, a final mesh 1.6 times as dense moved 9 solution energies by 0.03 eV on average (0.9% of their size, and 0.06 eV at most). Cells of twice the size moved 15 solution energies by 0.05 eV on average (1.4% of their size, and 0.19 eV at most). VASP in our DFT code's place moved 9 solution energies by 0.01 eV on average (0.3% of their size, and 0.03 eV at most).", "host": {"name": "ordered Ta₄N₃", "structure": "Nb₄N₃ type, which is rock salt with ordered vacancies on a quarter of the nitrogen sites", "space_group": "I4/mmm (139)", "r²SCAN lattice constants, Å": [4.381, 4.381, 8.578], "r²SCAN bulk modulus, GPa": 324, "supercell": "112 sites, at least 12.26 Å from their images", "formation energy, eV per atom": {"r²SCAN": -1.06, "PBEsol": -1.1, "RPBE": -0.75, "optB86b-vdW": -1.09}, "r²SCAN mean Bader charges, e": {"Ta": 1.41, "N": -1.89}}, "sites": {"on the Ta site": {"solution energy, eV": {"against pure Ta": {"r²SCAN": -0.24, "PBEsol": 0.01, "RPBE": -0.1, "optB86b-vdW": -0.04}}, "agreement": "r²SCAN, PBEsol, RPBE and optB86b-vdW put it from -0.24 to 0.01 eV, a spread of 104% of r²SCAN's value, and differ on its sign.", "in r²SCAN": {"guest's nearest atoms' distances, Å": {"N": [2.16, 2.16, 2.16, 2.16, 2.22]}, "guest's Bader charge, e": 1.28, "guest's Bader volume, Å³": 9.6, "guest's moment, μB": 1.56, "relaxation volume, Å³": -2.4, "guest's moment in the other methods, μB": {"PBEsol": 0.0, "RPBE": 0.28, "optB86b-vdW": 0.0}, "those distances in the perfect crystal, Å": {"N": [2.2, 2.2, 2.2, 2.2, 2.3]}, "guest's distance from the site, Å": 0.09, "largest move of a host atom, Å": 0.04, "strain energy of the fixed cell, eV": 0.0, "atoms around the guest (x y z from it, Å)": "N -2.15 0.00 0.06; N 2.16 0.00 0.06; N 0.00 -2.16 0.06; N 0.00 2.16 0.06; N 0.00 0.00 2.22; Ta 0.00 2.20 -2.07; Ta -2.20 0.00 -2.07; Ta 2.20 0.00 -2.07; Ta 0.00 -2.20 -2.07; Ta -2.18 2.18 0.21; Ta -2.18 -2.18 0.21; Ta 2.18 2.18 0.21; Ta 2.18 -2.18 0.21; Ta -2.18 0.00 2.20; Ta 0.00 -2.18 2.20; Ta 0.00 2.18 2.20; Ta 2.18 0.00 2.20", "each Wyckoff site's energy over the lowest, with the quicker settings, eV": [["4c", 0.33], ["4e", 0.0]]}}, "added, as an interstitial": {"solution energy, eV": {"r²SCAN": 6.24, "PBEsol": 6.04, "RPBE": 5.99, "optB86b-vdW": 5.94}, "agreement": "r²SCAN, PBEsol, RPBE and optB86b-vdW put it from 5.94 to 6.24 eV, a spread of 5% of r²SCAN's value.", "in r²SCAN": {"form": "The guest lies off the sites, 1.66 Å from the nearest.", "guest's nearest atoms' distances, Å": {"N": [2.18, 2.18, 2.24], "Ta": [2.27, 2.27, 2.28, 2.67, 2.78, 2.78]}, "guest's Bader charge, e": 0.45, "guest's Bader volume, Å³": 9.7, "guest's moment, μB": 0.0, "relaxation volume, Å³": 14.3, "atoms around the guest (x y z from it, Å)": "N 0.57 1.49 1.49; N -1.49 -0.57 1.49; N -1.54 1.54 -0.54; Ta 0.73 2.02 -0.73; Ta -2.02 -0.73 -0.73; Ta 0.85 -0.85 1.94; Ta 0.52 -0.52 -2.57; Ta 0.52 -2.68 -0.51; Ta 2.68 -0.52 -0.51; Ta -1.60 1.60 1.76; N -1.71 -0.60 -2.78; N 0.60 1.71 -2.78; N 2.81 1.68 -0.54; N -1.68 -2.81 -0.54; N 0.57 -2.88 1.62; N 2.88 -0.57 1.62", "strain energy of the fixed cell, eV": 0.16}}}, "notes_on_the_results": {"doubts": ["In r²SCAN this ideal crystal would gain by forming vacancies at any chemical potentials, so a real one probably differs from it, and nothing is given for an equilibrium."]}, "run_times": ["r²SCAN relaxation of the perfect supercell, in our DFT code (112 atoms): 73 s on 16 vCPUs (AMD EPYC).", "r²SCAN single points at the full cutoff, on the fine mesh with a search for lower electronic states, and on the coarse mesh, in our DFT code (112 atoms): 1,028 s on 16 vCPUs (AMD EPYC).", "single points in PBEsol, RPBE, optB86b-vdW, in our DFT code (112 atoms): 108 s on 8 vCPUs (AMD EPYC).", "relaxations of a reference crystal or molecule in each functional, in our DFT code, 8 runs (1 to 7 atoms): 5 to 128 s each on 8 vCPUs (AMD EPYC).", "a search for single sites' forms with the learned potential PET-MAD-S 1.6, which only proposes structures (112 atoms): 236 s on 4 vCPUs (AMD EPYC).", "r²SCAN relaxations of one site, in our DFT code (112 atoms): 1,973 s on 8 vCPUs (Intel Xeon Platinum 8488C).", "r²SCAN single points at the full cutoff, on the fine mesh with a search for lower electronic states, and on the coarse mesh, in our DFT code, 5 runs (112 to 113 atoms): 30 to 56 s each on one H100.", "single points in PBEsol, RPBE, optB86b-vdW, in our DFT code, 2 runs (112 to 113 atoms): 28 to 31 s each on one H100.", "a search for forms and paths with the learned potential PET-MAD-S 1.6, which only proposes structures, 2 runs (113 atoms): 2,612 to 2,689 s each on 8 vCPUs (AMD EPYC).", "a stretch of the search for the lowest path, which is many r²SCAN relaxations and elastic bands, in our DFT code, 2 runs (113 atoms): 333 to 530 s each on one H100."]}